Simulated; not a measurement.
{"formula": "CaAg5SbO6", "space_group": "P-31c", "property": "Bader charges", "method": {"name": "r²SCAN, with Bader's analysis of the density", "program": "our DFT code", "known_error": "In our tests on over 100 crystals, our DFT code's and VASP's mean charges of an element differed by 0.01 e in the median, and by about 0.3 e at most, in perchlorates, where our DFT code's match a calculation with all the electrons."}, "notes": ["Sites are numbered by element in the order of the structure's list, and are given only where an element's atoms differ by 0.05 e or more.", "A Bader charge is not an oxidation state: in a salt it's usually smaller, and in an alloy it also counts how the atoms share the space.", "Our own script averages the atoms' charges, and gives any maximum of the density on a bond between two like atoms of a non-metal or metalloid to those atoms.", "The values leave out spin–orbit coupling.", "The remaining notes are on the crystal's structure and ground state.", "r²SCAN puts Cu's and Ag's filled d levels too high, so such a compound's gap is typically 0.8 to 1.5 eV too narrow, and can close."], "structure": {"cell": {"a": 5.912, "c": 12.333}, "sites": [["Ag", "4e", 0, 0, 0.1196], ["Ag", "6g", 0.5, 0, 0], ["Ca", "2c", "1/3", "2/3", 0.25], ["Sb", "2d", "2/3", "1/3", 0.25], ["O", "12i", 0.0423, 0.3975, 0.6589]], "relaxed_in": "r²SCAN", "starting_structure": "a guess, made by putting other elements into another crystal's structure, and relaxing or resizing it with learned potentials"}, "values": {"mean_charges_e": {"Ag": 0.53, "Ca": 1.6, "Sb": 3.01, "O": -1.21}, "charges_of_unlike_sites_e": {"Ag1": 0.57, "Ag2": 0.51}, "mean_basin_volumes_Å3": {"Ag": 18.2, "Ca": 11.6, "Sb": 9.2, "O": 12.5}}, "ground_state": {"method": "r²SCAN", "program": "our DFT code", "energy_above_hull_meV_per_atom": 0, "magnetic_order": "none"}, "run_times": {"this_property": ["Our DFT code, r²SCAN single point with Bader charges (26 atoms, 147 k-points): 17 s on 16 vCPUs (AMD EPYC)."]}}